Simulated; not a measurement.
{"formula": "Ba2Cu2AlF12", "space_group": "P-1", "property": "magnetic ground state among collinear orders", "method": {"name": "r²SCAN", "program": "dft", "known_error": "On insulators without a U in our tests, it told rightly whether a magnet has a net moment or is an antiferromagnet in 124 of 135, missed measured ordered moments by 0.4 μB on average, and gave an order to 9 of 22 that really have none. Its competing phases and elements may have used one too. Put on one zero, their energies agreed within 0.13 meV per atom in nine of ten, but about one magnetic run in fifty ended in another state."}, "notes": ["The moments are spins alone, and a site's is that within a sphere whose radius is about 0.4 of its atom's shortest bond.", "A label such as F2 counts that element's sites, in the structure's order."], "caution": "Some of these results are doubtful; see the notes after them.", "structure": {"cell": {"a": 5.196, "b": 6.824, "c": 7.37, "alpha": 64.43, "beta": 70.61, "gamma": 73.6}, "sites": [["Ba", "2i", 0.2027, 0.2957, 0.2628], ["Cu", "2i", 0.4482, 0.7264, 0.3274], ["Al", "1a", 0, 0, 0], ["F", "2i", 0.0454, 0.7296, 0.0056], ["F", "2i", 0.1007, 0.8937, 0.2454], ["F", "2i", 0.2544, 0.4689, 0.5372], ["F", "2i", 0.323, 0.8526, 0.528], ["F", "2i", 0.3597, 1.0179, 0.8553], ["F", "2i", 0.4569, 0.4111, 0.8596]], "relaxed_in": "r²SCAN", "starting_structure": "a guess, made by putting other elements into another crystal's structure, and relaxing or resizing it with learned potentials"}, "values": {"magnetic_order": "antiferromagnetic", "kind_of_order_is_decided_in_this_method": false, "net_moment_μB_per_formula_unit": 0.0, "site_moments_μB": {"Cu": [1.02, -1.02], "F2": [0.06, -0.06], "F3": [0.14, -0.14], "F4": [0.11, -0.11], "F5": [0.06, -0.06], "F6": [0.1, -0.1]}, "list_of_orders": [{"order": "the ground state's order (spins opposed in none of the Cu–Cu pairs at 3.08 Å, none at 4.62 Å, none at 5.20 Å, all at 5.56 Å and none at 5.58 Å)", "energy_meV_per_magnetic_atom": -0.4}, {"order": "spins opposed in none of the Cu–Cu pairs at 3.08 Å, all at 4.62 Å, none at 5.20 Å, none at 5.56 Å and none at 5.58 Å", "energy_meV_per_magnetic_atom": -0.2}, {"order": "spins opposed in none of the Cu–Cu pairs at 3.08 Å, all at 4.62 Å, none at 5.20 Å, all at 5.56 Å and none at 5.58 Å", "energy_meV_per_magnetic_atom": -0.1}, {"order": "parallel spins", "energy_meV_per_magnetic_atom": 0}, {"order": "spins opposed in all of the Cu–Cu pairs at 3.08 Å, all at 4.62 Å, none at 5.20 Å, all at 5.56 Å and all at 5.58 Å", "energy_meV_per_magnetic_atom": 65}]}, "ground_state": {"method": "r²SCAN", "program": "dft", "energy_above_hull_meV_per_atom": 0}, "notes_on_the_results": {"notes": ["By their coarse meshes of k-points, the list's energies can be several meV off.", "The magnetic order is undecided, since the lowest states are too close to rank with confidence. One of them has a net moment of 3.0 μB per formula unit, and the values are for another. Spins are parallel out to 5.20 Å, and opposed in all of the Cu–Cu pairs at 5.56 Å and in none at 5.58 Å.", "This is the lowest state found from 23 collinear starts. The list's distances and energies, per Cu, are from rougher runs with fewer k-points, on the structure relaxed from parallel spins. With the full k-points, and relaxed only where that promised a gain, this state lies 0.4 meV per Cu below parallel spins. Relaxing this order promised next to no gain, so its structure is the one to which the parallel start relaxed. In the rougher runs, an opposed order at +0.1 meV per Cu has a gap in r²SCAN that is 0.10 eV wider than parallel spins'. The list leaves out further states, from +0.1 up.", "Without a U, the gap in r²SCAN of a compound with moments on an open d shell can be several times too narrow."]}}